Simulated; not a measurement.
{"property": "how strain changes a point defect's energies", "host": "α-Al2O3", "formula": "Al2O3", "defect": "C on a site of Al paired with Cl on a site of O", "symbol": "C_Al–Cl_O", "method": "Plane-wave PAW DFT, in a supercell of 190 sites with one k-point away from Γ, Gaussian smearing of 0.01 eV and no symmetry, at 0 K and without vibrations, dispersion or spin–orbit coupling. Each charge starts from its own lowest site, structure and spin, which a search of many sites, rebonded shapes and random moves had found in r²SCAN and HSE06, without strain and with an older build. HSE06 relaxed the atoms to 0.005 eV/Å without strain, and to 0.01 at each strain of the series. DD-r²SCAN and r²SCAN each moved the atoms again, without strain. Each method has its own lattice and elastic constants, and its cutoff's middle is 510 eV in HSE06, 570 eV in DD-r²SCAN and 570 eV in r²SCAN. DD-r²SCAN is a dielectric-dependent global hybrid on r²SCAN, whose 32.2% of exact exchange is the inverse of r²SCAN's optical permittivity. G₀W₀ gives only the slope of the host's gap, on r²SCAN's orbitals and lattice and among 4×4×4 k-points. Each relaxed cell was searched for lower electronic states, with an open shell's net spin held. A strained one starts from the unstrained structure and magnetic order, so another form may come lower under strain. Dipoles come from the stress less the perfect supercell's, averaged over the defect's own symmetry. Charged formation energies have Kumagai and Oba's correction, with r²SCAN's static permittivity and its slope in the strain. Their dipoles take the band edge's own slope, in place of the program's estimated offset.", "known_error": "Against measurements, and as a share of their mean size, HSE06 missed the volumes of 12 dopants in Si, Ge, GaAs and diamond by 20% on average, the pressure shifts of 16 levels in Si, Ge, GaAs and InP by 19%, and the traceless dipoles of 6 defects in Si and diamond by 26%, with every clear sign right. Most of those levels' shifts are largely the band's own. No other host was checked, and so no oxide or nitride.", "definitions": "Strain and stress are positive in tension. The conventional cell's a lies along x and its b in the plane of x and y, and tensors are listed as xx, yy, zz, yz, xz and xy. The elastic dipole is minus the formation energy's slope in the strain, with the atoms' chemical potentials fixed. The relaxation volume is that energy's slope in the pressure, where 1 Å³ is 6.24 meV/GPa. It's the crystal's change of volume at a fixed number of sites. An atom's listed neighbours are only its nearest, and may leave out bonds that are over about a tenth longer. A charged defect's values depend on where its electrons go, and have the Fermi level tied to the valence band's top unless they name the conduction band. Where a strain splits either edge, dipoles and slopes take its mean, while the series takes the highest valence state and the lowest conduction one. Under biaxial strain the crystal is a film on the named plane with a free face, and under uniaxial stress a bar along the named direction with free sides, both by linear elasticity. Slopes are for the printed orientation under each equivalent plane or direction. The series takes at each sign the one that lowers the energy most, as if the defect could turn. Each charge is oriented and turned by itself, so the difference of two charges' printed slopes needn't be a level's. The values hold only for the printed form and its copies under the host's symmetry. Any form on an unlike site or along an unlike bond wasn't strained, though it can lie close in energy and have slopes of the other sign.", "notes": ["By the search it can also take the charge -4, -3, -2 and +3, at which it wasn't strained.", "All the methods share a supercell and k-point that needn't have the host's symmetry. Where an unpaired electron has nearly equal orbitals to choose from, that can pick one or turn the dipole."], "host_crystal": {"space_group": "R-3c", "a_b_c_Å": {"HSE06": [4.753, 4.753, 12.98], "DD-r²SCAN": [4.719, 4.719, 12.89], "r²SCAN": [4.759, 4.759, 12.996]}, "volume_per_atom_Å3": {"HSE06": 8.46, "DD-r²SCAN": 8.29, "r²SCAN": 8.5}, "bulk_modulus_GPa": {"HSE06": 258, "DD-r²SCAN": 277, "r²SCAN": 255}, "elastic_constants_in_HSE06_GPa": {"C11": 500, "C12": 166, "C13": 121, "C14": 21, "C24": -21, "C33": 503, "C44": 150, "C56": 21, "C66": 167}, "band_gap_eV": {"HSE06": 8.17, "DD-r²SCAN": 10.51, "r²SCAN": 7.15}, "gap_under_pressure_meV_per_GPa": {"HSE06": 51.3, "DD-r²SCAN": 50.2, "r²SCAN": 49.6, "G₀W₀": 56.8}, "dipole_to_add_per_unit_charge_for_the_conduction_band_in_HSE06_eV": [17.6, 17.6, 5.3, 0.0, 0.0, 0.0]}, "states": [{"charge": 2, "net_spin_μB": 0, "structure_in_HSE06": {"point_group_within_0.1_Å": "1", "in_words": "One Cl has 3 Al at 2.15 to 2.28 Å, and lies 0.33 Å from a site of O, which in the perfect crystal has 4 neighbours at a mean 1.91 Å. One C lies between the sites, with 3 O at 1.28 to 1.29 Å. One Al lies between the sites, with 3 O at 1.81 Å, 3 O at 2.01 Å and 1 Al at 2.48 Å. A site of Al, which in the perfect crystal has 6 neighbours at a mean 1.91 Å, is empty, with 1 Cl at 1.59 Å and 5 O at 1.86 to 2.05 Å from its middle. A site of Al, which in the perfect crystal has 6 neighbours at a mean 1.91 Å, is empty, with 6 O at 1.78 to 1.92 Å from its middle.", "nearest_atoms_Å": ["Cl -0.54 -0.93 -2.33", "C 0.15 0.25 -0.12", "Al 0.13 0.23 2.77", "O 0.78 1.36 -0.15", "O 0.79 -0.87 -0.08", "O -1.14 0.25 -0.08", "O -0.63 1.72 2.08", "O -0.78 -1.18 2.09", "O 1.81 0.14 2.09", "O -1.38 0.30 4.09", "O 0.95 1.51 4.09", "O 0.83 -1.12 4.09", "O 1.95 0.36 -2.37", "O -0.93 1.74 -2.37", "Al -2.46 -1.10 -3.27", "Al 0.14 -2.63 -1.00", "Al 0.14 -2.58 -3.75", "Al 0.14 0.23 5.25"]}, "Bader_charges_and_volumes_in_HSE06": "Cl -0.86 e and 17.1 Å³; C +2.40 e and 2.4 Å³; Al +2.58 e and 3.1 Å³; the perfect host's Al +2.59 e and 3.1 Å³; the perfect host's O -1.72 e and 12.0 Å³", "elastic_dipole_eV": {"HSE06": [13.2, 8.7, 47.0, 0.1, 3.2, -4.1], "DD-r²SCAN": [13.6, 8.9, 48.5, 0.2, 3.4, -4.4], "r²SCAN": [13.3, 8.7, 47.0, 0.1, 3.2, -4.1]}, "relaxation_volume_Å3": {"HSE06": 14.8, "DD-r²SCAN": 14.2, "r²SCAN": 14.9}, "relaxation_volume_with_the_Fermi_level_at_the_conduction_band_Å3": {"HSE06": 31.2, "DD-r²SCAN": 30.3, "r²SCAN": 30.8}, "slopes_of_the_formation_energy": {"meV_per_%_of_biaxial_strain": {"(0 0 1)": {"HSE06": 8, "DD-r²SCAN": 9, "r²SCAN": 2}}, "meV_per_%_of_strain_under_uniaxial_stress": {"[1 0 0]": {"HSE06": -27, "DD-r²SCAN": -27, "r²SCAN": -29}, "[0 1 0]": {"HSE06": -34, "DD-r²SCAN": -36, "r²SCAN": -36}, "[1 1 0]": {"HSE06": 69, "DD-r²SCAN": 73, "r²SCAN": 67}}}}, {"charge": 1, "net_spin_μB": 1, "structure_in_HSE06": {"point_group_within_0.04_Å": "1", "in_words": "One C lies between the sites, with 3 O at 1.35 to 1.40 Å. One Cl has 3 Al at 2.13 to 2.27 Å and 1 C at 2.39 Å, and lies 0.25 Å from a site of O, which in the perfect crystal has 4 neighbours at a mean 1.91 Å. A site of Al, which in the perfect crystal has 6 neighbours at a mean 1.91 Å, is empty, with 1 Cl at 1.64 Å, 2 O at 1.71 to 1.72 Å, 1 O at 1.92 Å and 2 O at 2.15 to 2.17 Å from its middle. The host's other largest moves are O by 0.37 Å. The largest moments, in μB, are 0.55 on C.", "nearest_atoms_Å": ["C -0.49 0.91 0.21", "Cl 0.62 -1.08 -0.48", "O 0.47 1.62 -0.41", "O -1.64 0.50 -0.47", "O -0.90 1.48 1.43", "Al 2.46 -1.20 -1.53", "O 1.43 0.20 1.75", "O -0.89 -1.20 1.77", "Al -0.21 -2.61 0.92", "Al -0.12 -2.66 -1.94"]}, "Bader_charges_and_volumes_in_HSE06": "C +1.67 e and 3.8 Å³; Cl -0.86 e and 16.7 Å³", "elastic_dipole_eV": {"HSE06": [15.2, 16.1, 19.7, -3.5, -4.1, -4.7], "DD-r²SCAN": [15.9, 16.9, 20.5, -3.6, -4.6, -5.0], "r²SCAN": [15.3, 16.1, 19.9, -3.5, -4.2, -4.7]}, "relaxation_volume_Å3": {"HSE06": 10.6, "DD-r²SCAN": 10.3, "r²SCAN": 10.8}, "relaxation_volume_with_the_Fermi_level_at_the_conduction_band_Å3": {"HSE06": 18.8, "DD-r²SCAN": 18.4, "r²SCAN": 18.7}, "slopes_of_the_formation_energy": {"meV_per_%_of_biaxial_strain": {"(0 0 1)": {"HSE06": -217, "DD-r²SCAN": -230, "r²SCAN": -220}}, "meV_per_%_of_strain_under_uniaxial_stress": {"[1 0 0]": {"HSE06": -77, "DD-r²SCAN": -81, "r²SCAN": -79}, "[0 1 0]": {"HSE06": -122, "DD-r²SCAN": -130, "r²SCAN": -123}, "[1 1 0]": {"HSE06": -30, "DD-r²SCAN": -32, "r²SCAN": -31}}}}, {"charge": 0, "net_spin_μB": 0, "structure_in_HSE06": {"point_group_within_0.1_Å": "1", "in_words": "One Cl has 1 C at 2.00 Å and 3 Al at 2.18 to 2.36 Å, and lies 0.29 Å from a site of O, which in the perfect crystal has 4 neighbours at a mean 1.91 Å. One C lies between the sites, with 2 O at 1.37 to 1.39 Å. A site of Al, which in the perfect crystal has 6 neighbours at a mean 1.91 Å, is empty, with 1 Cl at 1.62 Å, 2 O at 1.75 to 1.78 Å and 3 O at 2.11 to 2.16 Å from its middle. The host's other largest moves are O by 0.33 Å.", "nearest_atoms_Å": ["C -0.36 -0.64 0.77", "Cl 0.56 0.94 -0.04", "O 0.43 -1.64 0.27", "O -1.64 -0.52 0.25", "O -0.98 -1.64 -2.17", "O 1.35 -0.34 -2.19", "O -0.98 1.07 -2.21", "Al 2.42 1.04 1.10", "Al -0.32 2.49 -1.40", "Al -0.22 2.56 1.50"]}, "Bader_charges_and_volumes_in_HSE06": "Cl -0.70 e and 15.8 Å³; C +0.93 e and 5.4 Å³", "elastic_dipole_eV": {"HSE06": [16.4, 23.8, 17.6, -3.1, 0.9, 2.2], "DD-r²SCAN": [16.9, 24.7, 18.3, -3.5, 1.1, 2.0], "r²SCAN": [16.4, 23.9, 17.6, -3.2, 0.9, 2.3]}, "relaxation_volume_Å3": {"HSE06": 11.9, "DD-r²SCAN": 11.5, "r²SCAN": 12.1}, "slopes_of_the_formation_energy": {"meV_per_%_of_biaxial_strain": {"(0 0 1)": {"HSE06": -316, "DD-r²SCAN": -328, "r²SCAN": -320}}, "meV_per_%_of_strain_under_uniaxial_stress": {"[1 0 0]": {"HSE06": -69, "DD-r²SCAN": -71, "r²SCAN": -71}, "[0 1 0]": {"HSE06": -108, "DD-r²SCAN": -117, "r²SCAN": -110}, "[1 1 0]": {"HSE06": -155, "DD-r²SCAN": -159, "r²SCAN": -158}}}}], "levels": [{"transition": "(+2/+1)", "above_the_valence_band_eV": {"HSE06": 4.11, "DD-r²SCAN": 4.91, "r²SCAN": 3.13}, "growth_of_its_distance_from_the_valence_band_meV_per_GPa": {"HSE06": -26, "DD-r²SCAN": -24, "r²SCAN": -26}, "growth_of_its_distance_from_the_conduction_band_meV_per_GPa": {"HSE06": 77, "DD-r²SCAN": 74, "r²SCAN": 75}}, {"transition": "(+1/0)", "above_the_valence_band_eV": {"HSE06": 4.71, "DD-r²SCAN": 6.01, "r²SCAN": 3.84}, "growth_of_its_distance_from_the_valence_band_meV_per_GPa": {"HSE06": 8, "DD-r²SCAN": 7, "r²SCAN": 8}, "growth_of_its_distance_from_the_conduction_band_meV_per_GPa": {"HSE06": 43, "DD-r²SCAN": 43, "r²SCAN": 42}}], "agreement_of_the_methods": "Each of the defect's volumes and slopes has 3 methods. Of the 21 that aren't close to zero, they agree on every sign, and their range is a median 5% of the largest size. They agree on the order of the charges' volumes.", "series_in_HSE06": {"hydrostatic_pressure": {"volume_change_%": [-1.5, 0.0, 1.5], "pressure_GPa": [3.99, 0.0, -3.74], "band_gap_eV": [8.369, 8.17, 7.973], "charge_+2": {"change_in_formation_energy_meV": [353, 0, -361], "the_same_at_the_conduction_band_meV": [751, 0, -755], "mean_distance_from_Cl_to_its_3_nearest_Al_Å": [2.219, 2.229, 2.239], "mean_distance_from_C_to_its_3_nearest_O_Å": [1.283, 1.284, 1.286]}, "charge_+1": {"change_in_formation_energy_meV": [255, 0, -260], "the_same_at_the_conduction_band_meV": [454, 0, -457], "mean_distance_from_C_to_its_3_nearest_O_Å": [1.382, 1.383, 1.384], "mean_distance_from_Cl_to_its_3_nearest_Al_Å": [2.198, 2.209, 2.219]}, "charge_0": {"change_in_formation_energy_meV": [282, 0, -293], "mean_distance_from_Cl_to_its_1_nearest_C_Å": [1.95, 2.0, 2.051], "mean_distance_from_C_to_its_2_nearest_O_Å": [1.387, 1.38, 1.374]}, "(+2/+1)_above_the_valence_band_eV": [4.015, 4.114, 4.215], "(+1/0)_above_the_valence_band_eV": [4.736, 4.709, 4.675]}, "biaxial_strain_on_(0 0 1)": {"strain_%": [-2.0, -1.0, 0.0, 1.0, 2.0], "stress_GPa": [-13.01, -6.29, 0.0, 5.88, 11.37], "volume_change_per_unit_strain": 1.52, "band_gap_eV": [8.594, 8.408, 8.17, 7.843, 7.519], "rise_of_the_valence_top_beyond_its_mean_slope_meV": [222, 88, 0, -2, -6], "charge_+2": {"change_in_formation_energy_meV": [388, 156, 0, -3, -34], "the_same_at_the_conduction_band_meV": [1236, 632, 0, -657, -1336], "mean_distance_from_Cl_to_its_3_nearest_Al_Å": [2.209, 2.219, 2.229, 2.239, 2.248], "mean_distance_from_C_to_its_3_nearest_O_Å": [1.278, 1.281, 1.284, 1.287, 1.289]}, "charge_+1": {"change_in_formation_energy_meV": [629, 298, 0, -229, -479], "the_same_at_the_conduction_band_meV": [1053, 536, 0, -556, -1130], "mean_distance_from_C_to_its_3_nearest_O_Å": [1.382, 1.383, 1.383, 1.384, 1.384], "mean_distance_from_Cl_to_its_3_nearest_Al_Å": [2.185, 2.197, 2.209, 2.221, 2.233]}, "charge_0": {"change_in_formation_energy_meV": [578, 302, 0, -332, -696], "mean_distance_from_Cl_to_its_1_nearest_C_Å": [1.88, 1.93, 2.0, 2.079, 2.154], "mean_distance_from_C_to_its_2_nearest_O_Å": [1.396, 1.39, 1.38, 1.37, 1.362]}, "(+2/+1)_above_the_valence_band_eV": [4.354, 4.256, 4.114, 3.888, 3.669], "(+1/0)_above_the_valence_band_eV": [4.658, 4.712, 4.709, 4.606, 4.492]}, "uniaxial_stress_along_[1 0 0]_unless_another_is_named": {"strain_%": [-1.0, 0.0, 1.0], "stress_GPa": [-4.3, 0.0, 4.23], "volume_change_per_unit_strain": 0.53, "band_gap_eV": [8.242, 8.17, 8.053], "rise_of_the_valence_top_beyond_its_mean_slope_meV": [40, 0, 0], "charge_+2": {"direction": ["[1 1 0]", null, "[0 1 0]"], "change_in_formation_energy_meV": [6, 0, -39], "the_same_at_the_conduction_band_meV": [150, 0, -273], "mean_distance_from_Cl_to_its_3_nearest_Al_Å": [2.229, 2.229, 2.237], "mean_distance_from_C_to_its_3_nearest_O_Å": [1.283, 1.284, 1.285]}, "charge_+1": {"direction": ["[1 1 0]", null, "[0 1 0]"], "change_in_formation_energy_meV": [65, 0, -124], "the_same_at_the_conduction_band_meV": [137, 0, -240], "mean_distance_from_C_to_its_3_nearest_O_Å": [1.383, 1.383, 1.383], "mean_distance_from_Cl_to_its_3_nearest_Al_Å": [2.202, 2.209, 2.211]}, "charge_0": {"direction": ["[1 0 0]", null, "[1 1 0]"], "change_in_formation_energy_meV": [64, 0, -163], "mean_distance_from_Cl_to_its_1_nearest_C_Å": [1.987, 2.0, 2.063], "mean_distance_from_C_to_its_2_nearest_O_Å": [1.381, 1.38, 1.37]}, "(+2/+1)_above_the_valence_band_eV": [4.174, 4.114, 4.03], "(+1/0)_above_the_valence_band_eV": [4.708, 4.709, 4.669]}}, "run_times": ["HSE06 relaxation and search for lower states of the perfect supercell, in the DFT code (190 atoms): 35 s on one H200.", "HSE06 relaxation and search for lower states, in the DFT code, 3 runs (190 atoms): 26 to 30 s each on one H100.", "HSE06 relaxations and searches for lower states under strain of the perfect supercell, in the DFT code (190 atoms): 43 s on one H100.", "HSE06 relaxations and searches for lower states under strain of the perfect supercell, in the DFT code, 4 runs (190 atoms): 38 to 74 s each on one H200.", "HSE06 relaxations and searches for lower states under strain, in the DFT code, 3 runs (190 atoms): 161 to 174 s each on one H100.", "DD-r²SCAN relaxation and search for lower states of the perfect supercell, in the DFT code (190 atoms): 36 s on one H200.", "DD-r²SCAN relaxation and search for lower states, in the DFT code, 3 runs (190 atoms): 35 to 41 s each on one H100.", "r²SCAN relaxation and search for lower states of the perfect supercell, in the DFT code (190 atoms): 118 s on 8 vCPUs (AMD EPYC).", "r²SCAN relaxation and search for lower states, in the DFT code, 3 runs (190 atoms): 148 to 280 s each on 8 vCPUs (Intel Xeon)."]}